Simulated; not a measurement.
{"formula": "FrKS", "space_group": "P4/nmm", "property": "band gap", "method": {"name": "HSE06, without phonons or spin–orbit coupling, but for the values that name the coupling", "program": "dft", "known_error": "In our tests on 150 semiconductors to which it gave 1 to 4 eV, HSE06 missed the measured gap by 0.3 eV on average, and was up to about 1 eV too narrow in ionic ones."}, "notes": ["The change that spin–orbit coupling makes to the gap is from HSE06 made self-consistent with it.", "In our tests on 16 gaps under 4 eV, HSE06 with the coupling was 0.2 eV narrower than measured on average, and it can be 1 eV narrower in an ionic crystal.", "The remaining notes are on the crystal's structure and ground state.", "Nearly all the compounds of Fr from which the hull is built are copies of like elements' compounds, so a missing competing phase is likelier than usual."], "values": {"band_gap_eV": 2.95, "gap_type": "direct", "valence_top_at": "Γ", "conduction_bottom_at": "Γ", "least_direct_gap_eV": 2.95, "band_gap_with_spin_orbit_eV": 2.87, "least_direct_gap_with_spin_orbit_eV": 2.87}, "structure": {"origin_choice": 2, "cell": {"a": 5.11, "c": 8.271}, "sites": [["Fr", "2c", 0.25, 0.25, 0.3606], ["K", "2a", 0.75, 0.25, 0], ["S", "2c", 0.25, 0.25, 0.7806]], "relaxed_in": "r²SCAN+rVV10", "starting_structure": "a guess, made by putting other elements into another crystal's structure, with its cell estimated from like compounds, by learned potentials and a fit to DFT's volumes"}, "ground_state": {"method": "r²SCAN+rVV10", "program": "dft", "energy_above_hull_meV_per_atom": 13, "band_gap_eV": 2.47, "band_gap_with_spin_orbit_eV": 2.41, "magnetic_order": "none"}, "notes_on_the_results": {"notes": ["The remaining notes are on the crystal's structure and ground state.", "The crystal lies 13 meV per atom above another structure of this formula, one built by analogy in space group Pnma."]}, "run_times": {"this_property": ["HSE06 single point with band energies (6 atoms, 75 k-points, bands at 6 k-points): 17 s on 16 vCPUs (AMD EPYC).", "HSE06 single point (6 atoms, 18 k-points): 6 s on 16 vCPUs (Intel Xeon).", "HSE06+SOC single point (6 atoms, 18 k-points): 1.7 min on 16 vCPUs (Intel Xeon).", "Together these used 33 vCPU-minutes."]}}